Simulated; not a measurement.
{"series": "Pairs of Sc on a site of Hf with a defect between the sites in monoclinic HfO2, at the charge +1", "what_changes": "the partner", "about": "These values are gathered from the members' own records, and the series may have further members that aren't given here. A pair of members is compared in the methods that have both. The methods disagree on it if two put it in opposite orders, each by more than any stated margin, and it's otherwise too close to tell if one is within that margin. Signs are counted likewise. A percentage is null where the mean size is within the margin. Agreement between methods doesn't show that they're right.", "quantities": [{"quantity": "the relaxation volume with the Fermi level tied to the conduction band's edge, in Å³", "methods_and_checks": ["Plane-wave PAW DFT, from supercells' stresses, with each method on its own lattice. Against measurements, and as a share of their mean size, HSE06 missed the volumes of 12 dopants in Si, Ge, GaAs and diamond by 20% on average, the pressure shifts of 16 levels in Si, Ge, GaAs and InP by 19%, and the traceless dipoles of 6 defects in Si and diamond by 26%, with every clear sign right. Most of those levels' shifts are largely the band's own. No other host was checked, and so no oxide or nitride."], "members": [{"member": "an interstitial Cu", "HSE06": 5.5, "DD-r²SCAN": 6.8, "r²SCAN": 6.7}, {"member": "an interstitial H", "HSE06": 1.3, "DD-r²SCAN": 1.7, "HSEsol": 1.7}, {"member": "an interstitial Li", "HSE06": 2.0, "DD-r²SCAN": 3.1, "HSEsol": 2.9}], "agreement": {"margin": 0.7, "all methods": {"on_each_member's_sign": {"agree": 3, "disagree": 0}, "on_each_pair's_order": {"agree": 2, "disagree": 0, "too_close_to_tell": 1}}, "DD-r²SCAN against HSE06": {"on_each_member's_sign": {"agree": 3, "disagree": 0}, "on_each_pair's_order": {"agree": 2, "disagree": 0, "too_close_to_tell": 1}, "mean_difference": 0.933, "mean_absolute_difference_as_percent_of_the_mean_size": 31.8, "mean_absolute_difference_in_changes_between_members_as_percent_of_their_mean_size": 21.4}, "HSEsol against HSE06": {"on_each_member's_sign": {"agree": 2, "disagree": 0}, "on_each_pair's_order": {"agree": 0, "disagree": 0, "too_close_to_tell": 1}, "mean_difference": 0.65, "mean_absolute_difference_as_percent_of_the_mean_size": 39.4, "mean_absolute_difference_in_changes_between_members_as_percent_of_their_mean_size": null}}}]}